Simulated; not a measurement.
{"series": "Pairs of Zn on a site of Al with a defect on a site of Al in α-Al2O3, at the charge -2", "what_changes": "the partner", "about": "These values are gathered from the members' own records, and the series may have further members that aren't given here. A pair of members is compared in the methods that have both. The methods disagree on it if two put it in opposite orders, each by more than any stated margin, and it's otherwise too close to tell if one is within that margin. Signs are counted likewise. A percentage is null where the mean size is within the margin. Agreement between methods doesn't show that they're right.", "quantities": [{"quantity": "the relaxation volume with the Fermi level tied to the valence band's edge, in Å³", "methods_and_checks": ["Plane-wave PAW DFT, from supercells' stresses, with each method on its own lattice. Against measurements, and as a share of their mean size, HSE06 missed the volumes of 12 dopants in Si, Ge, GaAs and diamond by 20% on average, the pressure shifts of 16 levels in Si, Ge, GaAs and InP by 19%, and the traceless dipoles of 6 defects in Si and diamond by 26%, with every clear sign right. Most of those levels' shifts are largely the band's own. No other host was checked, and so no oxide or nitride."], "members": [{"member": "Ca on a site of Al", "note": "In the search this pair lay above its separated parts at every Fermi level, so it isn't bound, and would last only while they can't move.", "HSE06": 19.9, "DD-r²SCAN": 19.5, "r²SCAN": 19.5}, {"member": "Ge on a site of Al", "note": "In the search this pair lay above its separated parts at every Fermi level, so it isn't bound, and would last only while they can't move.", "HSE06": 18.6, "DD-r²SCAN": 18.1, "r²SCAN": 18.3}, {"member": "Si on a site of Al", "note": "In the search this pair lay above its separated parts at every Fermi level, so it isn't bound, and would last only while they can't move.", "HSE06": 15.1, "DD-r²SCAN": 14.7, "r²SCAN": 14.9}, {"member": "a vacancy of Al", "HSE06": 10.2, "DD-r²SCAN": 9.9, "r²SCAN": 8.5}], "agreement": {"margin": 0.7, "all methods": {"on_each_member's_sign": {"agree": 4, "disagree": 0}, "on_each_pair's_order": {"agree": 6, "disagree": 0}}, "DD-r²SCAN against HSE06": {"on_each_member's_sign": {"agree": 4, "disagree": 0}, "on_each_pair's_order": {"agree": 6, "disagree": 0}, "mean_difference": -0.4, "mean_absolute_difference_as_percent_of_the_mean_size": 2.5, "mean_absolute_difference_in_changes_between_members_as_percent_of_their_mean_size": 1.8}, "r²SCAN against HSE06": {"on_each_member's_sign": {"agree": 4, "disagree": 0}, "on_each_pair's_order": {"agree": 6, "disagree": 0}, "mean_difference": -0.65, "mean_absolute_difference_as_percent_of_the_mean_size": 4.1, "mean_absolute_difference_in_changes_between_members_as_percent_of_their_mean_size": 14.1}}}]}